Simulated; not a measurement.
{"formula": "Li2PaPt2", "space_group": "R-3m", "property": "plasma frequency and Fermi velocity", "method": {"name": "r²SCAN", "program": "The DFT code and BoltzTraP2 26.3.1", "known_error": "In our tests on 28 metals, its plasma frequencies missed the measured ones by 13% in the median and were mostly too high, most of all in the magnets Fe and FeSn, at 1.7 and 2.6 times the measured."}, "notes": ["BoltzTraP2 interpolated the bands from 264 irreducible k-points. The sums over the Fermi surface are at 300 K, without spin–orbit coupling. The plasma frequency is Drude's, unscreened. All electrons are taken to have one mean free path λ, which isn't calculated. Correlations that make electrons heavier are left out.", "In reality an actinide's 5f bands are much changed by spin–orbit coupling and by correlation, which are left out, so these figures are only a rough guide wherever those bands reach the Fermi level.", "The remaining notes are on the crystal's structure and ground state.", "Few compounds of Pa have been made, so a missing competing phase is likelier than usual.", "DFT can miss strong correlation in the 5f bands of protactinium, so the real states at the Fermi level may be quite different."], "values": {"plasma_frequency_eV": 4.08, "rms_fermi_velocity_1e5_m_per_s": 4.13, "resistivity_times_mean_free_path_1e-16_ohm_m2": 13.2, "lowest_plasma_frequency_eV": 3.71, "highest_plasma_frequency_eV": 4.25, "resistivity_times_mean_free_path_along_best_axis_1e-16_ohm_m2": 12.1, "resistivity_times_mean_free_path_along_worst_axis_1e-16_ohm_m2": 15.9}, "structure": {"cell": {"a": 4.039, "c": 18.289}, "sites": [["Li", "6c", 0, 0, 0.1855], ["Pa", "3a", 0, 0, 0], ["Pt", "6c", 0, 0, 0.4227]], "relaxed_in": "r²SCAN", "starting_structure": "a guess, made by putting other elements into another crystal's structure, and relaxing or resizing it with learned potentials"}, "ground_state": {"method": "r²SCAN", "program": "dft", "energy_above_hull_meV_per_atom": 0, "magnetic_order": "none"}, "notes_on_the_results": {"notes": ["The plasma frequency is 4.25 eV in the ab plane and 3.71 along c, with a root mean square of 4.08. On their own k-mesh, these sums have 0.64 states per eV and atom at the Fermi level.", "The resistivity times λ is 12.1 × 10⁻¹⁶ Ω m² in the ab plane and 15.9 along c, with a harmonic mean of 13.2."]}, "run_times": {"this_property": ["r²SCAN single point with band energies, 3 runs (5 atoms, 500 k-points): from 4 s (bands at 98 k-points) to 7 s (bands at 264 k-points) on 4 vCPUs (AMD EPYC), summing to 17 s.", "BoltzTraP2, band interpolation and Boltzmann transport, 2 runs (5 atoms, 4 bands): 5 s (98 irreducible k-points) and 5 s (264 irreducible k-points) on 4 vCPUs (AMD EPYC).", "Together these used 1.8 vCPU-minutes."]}}